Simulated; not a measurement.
{"property": "energy of slip along a plane", "host": "InP", "host_structure": "zinc-blende", "slip": "slip by 1/2[1 -1 0] on (1 1 1), in the shuffle set", "condition": "+3% of normal strain", "series": ["The slip by 1/2[1 -1 0] on (1 1 1), in the shuffle set in zinc-blende InP, by normal strain"], "definition": "It's the generalised stacking-fault energy: the excess over the perfect crystal, for each unit of area, as the crystal above a plane slips on that below. Its highest value is the unstable fault energy, and isn't a dislocation's Peierls barrier. On the straight path the atoms and the cell relax only along the normal. Its second half mirrors its first. On the free path they also relax sideways, at right angles to the vector. No atom relaxes along the vector, and the plane keeps its smallest cell, so a lower route may exist. The strain lies along the normal, with the plane's lattice held. Every functional's energy is at r²SCAN's constant normal stress, and counts the work done against that, which is most of the strain's effect, so their agreement on it says little.", "method": "r²SCAN in our DFT code, with plane waves and PAW, in a leaning periodic cell of 12 atoms with no vacuum, and one slip plane in its 21 Å. The learned potential PET-MAD mapped 165 shifts, up to 1.5 Å to either side of the straight path, in the unstrained neutral crystal. Its lowest route gave the free path's starts. The plane waves faded out smoothly about a cutoff of 360 eV, with Gaussian smearing of 0.05 eV, and energies are taken to zero width. It was relaxed on 7×7×1 (generalised) k-points, and its energy is on 11×11×1 (generalised). Our DFT code's search for lower electronic states ran on each final structure, and included magnetic ones. HSE06, PBEsol and LDA repeated the highest points as single points on r²SCAN's structures, at 300, 300 and 300 eV. The structures were scaled by 0.995 for PBEsol and 0.987 for LDA, which brings the pure host to that functional's own volume. HSE06 took the coarser mesh, and its energies add r²SCAN's change from that to the finer one. As one of a random few per cent, r²SCAN's single points were repeated in VASP 6.6.1, at 520 eV and from our DFT code's moments, on the coarser mesh and with our DFT code's change to the finer one added. There is no spin–orbit coupling, and no vibration or temperature. Neighbours are listed out to 3.12 Å, or to 1.22 times the nearest one's distance if that is more.", "known_errors": "The energy of slip hasn't been checked against measurements. Cells half as long again moved six curves' tops by 0.3% on average. A search on a wider grid, with about four times the points, found no lower unbroken path for any of 20 curves drawn at random. The effect of strain or of carriers hasn't been checked against measurements.", "doubts": ["Some of these results are doubtful; see the notes after them."], "geometry_r2SCAN": {"vector_in_the_printed_cells_ang": [2.088, -3.617, 0.0], "its_length_ang": 4.177, "gap_between_the_atomic_planes_ang": 2.605}, "straight_path": {"highest_energy_mJ_per_m2": {"r2SCAN": 1017, "HSE06": 1069, "PBEsol": 914, "LDA": 951, "r2SCAN in VASP": 1024}, "agreement": "The methods agree on the sign. They span 155, or 16% of their mean size.", "its_share_of_the_vector": 0.5, "steepest_slope_r2SCAN_GPa": 8.08, "curve_r2SCAN": {"share_of_the_vector": [0.062, 0.125, 0.188, 0.25, 0.312, 0.375, 0.438, 0.5], "energy_mJ_per_m2": [24.0, 95.9, 215, 379, 578, 785, 952, 1017], "restoring_stress_GPa": [1.84, 3.67, 5.46, 7.04, 8.01, 7.56, 4.81, 0.0], "expansion_along_the_normal_ang": [0.0, -0.01, -0.02, -0.03, -0.02, -0.02, 0.01, 0.02], "gap_on_the_mesh_eV": [1.52, 1.48, 1.43, 1.35, 1.24, 0.96, 0.74, 0.67], "shortest_distance_across_the_plane_ang": ["In–P 2.61", "In–P 2.63", "In–P 2.66", "In–P 2.70", "In–P 2.78", "In–P 2.89", "In–P 3.03", "In–P 3.20"]}, "at_the_highest_point_r2SCAN": {"on_the_coarser_mesh_mJ_per_m2": 1018, "nearest_inequivalent_atoms": [{"element": "In", "height_ang": -4.79, "neighbours_ang": "3 P at 2.576, 1 P at 2.624", "bader_charge_e": 0.95}, {"element": "P", "height_ang": -2.17, "neighbours_ang": "3 In at 2.594, 1 In at 2.624", "bader_charge_e": -0.91}, {"element": "In", "height_ang": -1.21, "neighbours_ang": "3 P at 2.594", "bader_charge_e": 1.01}, {"element": "P", "height_ang": 1.21, "neighbours_ang": "3 In at 2.620", "bader_charge_e": -1.03}, {"element": "In", "height_ang": 2.24, "neighbours_ang": "4 P at 2.619", "bader_charge_e": 0.94}, {"element": "P", "height_ang": 4.85, "neighbours_ang": "3 In at 2.574, 1 In at 2.617", "bader_charge_e": -0.96}], "cell_ang": [[4.177, 0.0, 0.0], [2.088, 3.617, 0.0], [-1.044, 1.809, 21.096]], "atoms_ang": ["P 2.088 3.617 1.300", "In 2.088 1.206 2.203", "P 2.088 1.206 4.815", "In 4.177 2.411 5.722", "P 4.177 2.411 8.346", "In 2.088 3.617 9.302", "P 3.133 1.809 11.724", "In 1.044 3.014 12.749", "P 1.044 3.014 15.366", "In 3.133 4.220 16.266", "P 3.133 4.220 18.880", "In 3.133 1.809 19.783"]}}, "free_path": {"highest_energy_mJ_per_m2": {"r2SCAN": 943, "HSE06": 1001, "PBEsol": 846, "LDA": 878, "r2SCAN in VASP": 951}, "agreement": "The methods agree on the sign. They span 155, or 17% of their mean size.", "its_share_of_the_vector": 0.5, "curve_r2SCAN": {"share_of_the_vector": [0.062, 0.125, 0.188, 0.25, 0.312, 0.375, 0.438, 0.5, 0.562, 0.625, 0.688, 0.75, 0.812, 0.875, 0.938], "energy_mJ_per_m2": [24.0, 95.4, 213, 371, 558, 745, 889, 943, 890, 745, 558, 371, 213, 95.4, 24.0], "restoring_stress_GPa": [1.83, 3.63, 5.32, 6.72, 7.41, 6.69, 4.05, 0.0, -4.04, -6.69, -7.41, -6.72, -5.32, -3.63, -1.83], "expansion_along_the_normal_ang": [0.0, -0.01, -0.02, -0.04, -0.05, -0.07, -0.08, -0.08, -0.08, -0.07, -0.05, -0.04, -0.02, -0.01, 0.0], "move_to_the_side_ang": [-0.02, -0.05, -0.1, -0.15, -0.27, -0.39, -0.48, -0.52, -0.5, -0.39, -0.27, -0.15, -0.1, -0.05, -0.02], "gap_on_the_mesh_eV": [1.52, 1.48, 1.43, 1.36, 1.2, 0.92, 0.72, 0.68, 0.72, 0.92, 1.2, 1.36, 1.43, 1.48, 1.52], "shortest_distance_across_the_plane_ang": ["In–P 2.61", "In–P 2.63", "In–P 2.65", "In–P 2.70", "In–P 2.77", "In–P 2.87", "In–P 3.00", "In–P 3.16", "In–P 3.00", "In–P 2.87", "In–P 2.77", "In–P 2.70", "In–P 2.65", "In–P 2.63", "In–P 2.61"]}, "at_the_highest_point_r2SCAN": {"on_the_coarser_mesh_mJ_per_m2": 944, "nearest_inequivalent_atoms": [{"element": "In", "height_ang": -4.73, "neighbours_ang": "2 P at 2.575, 1 P at 2.580, 1 P at 2.618", "bader_charge_e": 0.96}, {"element": "P", "height_ang": -2.12, "neighbours_ang": "1 In at 2.556, 2 In at 2.610, 1 In at 2.618", "bader_charge_e": -0.92}, {"element": "In", "height_ang": -1.17, "neighbours_ang": "1 P at 2.556, 2 P at 2.610", "bader_charge_e": 1.02}, {"element": "P", "height_ang": 1.17, "neighbours_ang": "1 In at 2.578, 2 In at 2.648", "bader_charge_e": -1.04}, {"element": "In", "height_ang": 2.2, "neighbours_ang": "1 P at 2.578, 1 P at 2.612, 2 P at 2.648", "bader_charge_e": 0.94}, {"element": "P", "height_ang": 4.81, "neighbours_ang": "3 In at 2.575, 1 In at 2.612", "bader_charge_e": -0.96}], "cell_ang": [[4.177, 0.0, 0.0], [2.088, 3.617, 0.0], [-1.495, 1.549, 20.995]], "atoms_ang": ["P 2.085 3.615 1.348", "In 2.085 1.204 2.252", "P 2.097 1.211 4.862", "In 4.188 2.418 5.770", "P 4.062 2.345 8.384", "In 1.940 3.532 9.333", "P 2.655 1.533 11.669", "In 0.523 2.714 12.705", "P 0.589 2.751 15.316", "In 2.677 3.957 16.217", "P 2.679 3.958 18.829", "In 2.679 1.546 19.733"]}}, "perfect_crystal_r2SCAN": {"space_group": "F-43m (216)", "unstrained_cell_to_which_the_indices_refer": {"a_ang": 5.907, "b_ang": 5.907, "c_ang": 5.907, "alpha": 90.0, "beta": 90.0, "gamma": 90.0}, "bulk_modulus_at_fixed_shape_and_sites_GPa": 68, "unstrained_gap_eV": 1.03, "stress_xx_yy_zz_GPa_tension_positive": [1.0, 1.0, 3.6], "atoms": [{"element": "P", "neighbours_ang": "3 In at 2.577, 1 In at 2.605", "bader_charge_e": -0.97}, {"element": "In", "neighbours_ang": "3 P at 2.577, 1 P at 2.605", "bader_charge_e": 0.97}]}, "notes_on_the_results": {"doubts": ["In HSE06 our DFT code warned of gap_may_close. That is a numerical caution on a cell with little or no gap, and not a finding."]}, "run_times": ["r²SCAN relaxation of the perfect crystal, in our DFT code (2 atoms): 7 s on 8 vCPUs (AMD EPYC).", "a search of paths of slip on the learned potential PET-MAD (8 atoms): 21 s on 16 vCPUs (AMD EPYC).", "r²SCAN single points of the perfect crystal, in our DFT code (12 atoms): 11 s on 8 vCPUs (AMD EPYC).", "r²SCAN relaxations and single points along a slip, in our DFT code, 3 runs (12 atoms): 29 to 979 s each on 16 vCPUs (AMD EPYC, Intel Xeon).", "HSE06 single points on r²SCAN's structures, in our DFT code (12 atoms): 154 s on 16 vCPUs (Intel Xeon).", "PBEsol search for the perfect crystal's volume, in our DFT code (2 atoms): 4 s on 8 vCPUs (AMD EPYC).", "PBEsol single points on r²SCAN's structures, in our DFT code (12 atoms): 61 s on 16 vCPUs (Intel Xeon).", "LDA search for the perfect crystal's volume, in our DFT code (2 atoms): 4 s on 8 vCPUs (AMD EPYC).", "LDA single points on r²SCAN's structures, in our DFT code (12 atoms): 60 s on 16 vCPUs (Intel Xeon)."]}